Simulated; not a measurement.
{"series": "Local modes of O_i in zinc-blende GaAs, by charge", "what_changes": "the charge", "about": "These values are gathered from the members' own records, and the series may have further members that aren't given here. A pair of members is compared in the methods that have both. The methods disagree on it if two put it in opposite orders, each by more than any stated margin, and it's otherwise too close to tell if one is within that margin. Signs are counted likewise. A percentage is null where the mean size is within the margin. Agreement between methods doesn't show that they're right.", "quantities": [{"quantity": "the harmonic wavenumber of the highest local vibrational mode of the defect's light atoms and their neighbours, in cm⁻¹", "methods_and_checks": ["Plane-wave PAW DFT in VASP, by finite displacements, in cells of 64 to 224 sites. Each method relaxes the defect itself, on one fixed lattice. A mode counts as local only outside the host's phonon bands, so a defect with none may still vibrate faster than one whose mode lies in a gap between them. Another method's value is for the mode that is highest in r²SCAN, though it may not be that method's own highest. It's r²SCAN's value times their ratio, which may be from a smaller cell or fewer k-points. A small v is a vacancy. For modes of heavier atoms, r²SCAN passed a check against 45 measured lines in semiconductors, with none in an oxide. It found no mode for one. Its harmonic values of the rest were 2.0% off on average and 9% at worst, and its changes between defects in one host were 8% off, with the right sign in 269 of the 270 that were over 3%. HSE06 was about 2% off, and PBEsol and RPBE 3 to 4% too low."], "members": [{"member": "-2", "note": "In r²SCAN it lies 38% above the host's phonon bands. The light atom with the largest share is O (89%), which is nearest to Ga at 2.07 Å and Ga at 2.07 Å.", "r²SCAN": 394.0, "HSE06": 398.0, "PBEsol": 379.0, "RPBE": 374.0}, {"member": "0", "note": "In r²SCAN it lies 196% above the host's phonon bands. The light atom with the largest share is O (90%), which is nearest to As at 1.76 Å and Ga at 1.82 Å.", "r²SCAN": 845.0, "HSE06": 864.0, "PBEsol": 794.0, "RPBE": 772.0}], "agreement": {"margin": 10.0, "all methods": {"on_each_member's_sign": {"agree": 2, "disagree": 0}, "on_each_pair's_order": {"agree": 1, "disagree": 0}}, "HSE06 against r²SCAN": {"on_each_member's_sign": {"agree": 2, "disagree": 0}, "on_each_pair's_order": {"agree": 1, "disagree": 0}, "mean_difference": 11.5, "mean_absolute_difference_as_percent_of_the_mean_size": 1.9, "mean_absolute_difference_in_changes_between_members_as_percent_of_their_mean_size": 3.3}, "PBEsol against r²SCAN": {"on_each_member's_sign": {"agree": 2, "disagree": 0}, "on_each_pair's_order": {"agree": 1, "disagree": 0}, "mean_difference": -33.0, "mean_absolute_difference_as_percent_of_the_mean_size": 5.3, "mean_absolute_difference_in_changes_between_members_as_percent_of_their_mean_size": 8.0}, "RPBE against r²SCAN": {"on_each_member's_sign": {"agree": 2, "disagree": 0}, "on_each_pair's_order": {"agree": 1, "disagree": 0}, "mean_difference": -46.5, "mean_absolute_difference_as_percent_of_the_mean_size": 7.5, "mean_absolute_difference_in_changes_between_members_as_percent_of_their_mean_size": 11.8}}}]}